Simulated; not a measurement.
{"formula": "LiSr2B5O10", "space_group": "P2_1/m", "property": "effective masses", "method": {"name": "r²SCAN without spin–orbit coupling or phonons, as the bare bands' conductivity masses, averaged over each edge's carriers at 300 K", "program": "The DFT code and BoltzTraP2 26.3.1", "known_error": "We have no test on bands as narrow as its holes', whose masses depend strongly on the functional, and whose real carriers often hop as small polarons, while in our tests the electrons' masses of 12 semiconductors were 8% off HSE06's."}, "notes": ["A carrier's mass is the harmonic mean over directions.", "The distance to the next band is the least at one k-point, among the states within 0.1 eV of the edge.", "Coordinates of k are in the reciprocal axes of the conventional cell.", "The remaining notes are on the crystal's structure and ground state.", "The gap in r²SCAN is typically 20 to 30% too narrow, by our tests."], "structure": {"cell": {"a": 4.376, "b": 14.191, "c": 6.366, "beta": 103.09}, "sites": [["Li", "2e", 0.0039, 0.25, 0.462], ["Sr", "4f", 0.3336, 0.0823, 0.192], ["B", "2e", 0.7961, 0.25, 0.0016], ["B", "4f", 0.0513, 0.0758, 0.6746], ["B", "4f", 0.4376, 0.6616, 0.3273], ["O", "2e", 0.0385, 0.25, 0.173], ["O", "2e", 0.634, 0.25, 0.5762], ["O", "4f", 0.1734, 0.0092, 0.8164], ["O", "4f", 0.2235, 0.1429, 0.5944], ["O", "4f", 0.2754, 0.5818, 0.4046], ["O", "4f", 0.3377, 0.666, 0.0897]], "relaxed_in": "r²SCAN", "starting_structure": "a guess, made by putting other elements into another crystal's structure, and relaxing or resizing it with learned potentials"}, "values": {"electron_mass_mₑ": 0.65, "electron_masses_by_direction_mₑ": {"along [10−1]": 0.54, "along b": 0.7, "at 22° from [101]": 0.76}, "electron_density_of_states_mass_mₑ": 0.65, "effective_density_of_conduction_states_at_300_K_per_cm3": 1.3e+19, "conduction_bottom_at": "Γ", "distance_to_the_next_conduction_band_eV": 0.32, "hole_mass_mₑ": 5.1, "hole_masses_by_direction_mₑ": {"at 4° from [101]": 2.9, "along b": 5.0, "at 18° from [10−1]": 28}, "hole_density_of_states_mass_mₑ": 8.4, "effective_density_of_valence_states_at_300_K_per_cm3": 6.1e+20, "valence_top_at": "zone-boundary point k = (0, 0, 0.5)", "distance_to_the_next_valence_band_eV": 0.0}, "ground_state": {"method": "r²SCAN", "program": "dft", "energy_above_hull_meV_per_atom": 3, "magnetic_order": "none"}, "run_times": {"this_property": ["r²SCAN single point with band energies, 6 runs (36 atoms, 24 k-points): from 9 s (bands at 65 k-points) to 67 s (bands at 320 k-points) on 16 vCPUs, summing to 3.7 min.", "r²SCAN single point with band energies (36 atoms, 24 k-points, bands at 1 k-point): 24 s on 4 vCPUs (Intel Xeon).", "BoltzTraP2, band interpolation and Boltzmann transport (36 atoms, 10 bands, 625 irreducible k-points): 21 s on 4 vCPUs (AMD EPYC).", "Together these used 62 vCPU-minutes."]}}